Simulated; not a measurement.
{"title": "Diffusion of Li through NiSi₂, as an interstitial", "series": ["Guests in NiSi₂, between the sites", "Li in silicides, between the sites"], "method": "Plane-wave PAW DFT in our DFT code, in a neutral periodic cell of the ideal crystal, of fixed size, at 0 K, with no zero-point energy or spin–orbit coupling. The learned potential PET-MAD-S 1.6 proposed starting structures, and gives none of the values. r²SCAN relaxed them with quicker settings: a 2×2×2 k-mesh, a smearing of 0.2 eV, coarser grids, larger cores for a host's late metals, and plane waves that fade out around 390 eV. r²SCAN's energies are single points at those structures, on a 5×5×5 mesh (interpolated from a coarser one) with that cutoff at 510 eV and a search for lower electronic and magnetic states, and are extrapolated from a smearing of 0.1 eV to none. PBEsol, RPBE and optB86b-vdW gave single points on the coarse mesh, with spin only where r²SCAN has moments and with those structures stretched to each one's own lattice, and take r²SCAN's correction for the mesh.", "search": "The potential found 6 forms and tried 43 paths between them. r²SCAN then made 12 relaxations, screened the saddles that could matter by single points, and made 1 climbing-image elastic band, from bent starts. No saddle's vibrations were calculated. The search lets the guest push out a host atom that stays near, but adds no other defect to the ideal crystal. This is diffusion through the perfect lattice, while in a real film grain boundaries are often much faster.", "definitions": "The migration barrier is the highest saddle of the lowest path found on which the guest can travel without end, over the defect's lowest form. The highest saddle over the guest's own element is the solution energy plus the barrier. The guest comes from body-centred cubic Li. A relaxation volume is by how much the defect would swell a free crystal, and directions are on the conventional cell's three axes.", "known_errors": "Interstitials' barriers in compounds haven't been checked against measurements. In tests, a final mesh 1.6 times as dense moved 9 barriers by 0.01 eV on average (0.4% of their size, and 0.03 eV at most), and 21 vacancies' formation energies by 0.03 eV on average (1.4% of their size, and 0.13 eV at most). Cells of twice the size moved 14 barriers by 0.09 eV on average (3.0% of their size, and 0.39 eV at most), and 12 vacancies' formation energies by 0.07 eV on average (2.3% of their size, and 0.29 eV at most). VASP in our DFT code's place moved 7 barriers by 0.01 eV on average (0.3% of their size, and 0.02 eV at most), and 4 vacancies' formation energies by 0.01 eV on average (0.3% of their size, and 0.02 eV at most). The search can miss a lower path or form. Of 53 routes that a test searched again, twice as hard and with other potentials, 4 ended with a saddle or a resting form over 0.1 eV lower, and 2 with one that much higher, by up to 23% of the barrier. ", "host": {"name": "NiSi₂", "structure": "fluorite", "space_group": "Fm-3m (225)", "r²SCAN lattice constants, Å": [5.386, 5.386, 5.386], "r²SCAN bulk modulus, GPa": 161, "supercell": "192 sites, at least 15.23 Å from their images", "formation energy, eV per atom": {"r²SCAN": -0.35, "PBEsol": -0.45, "RPBE": -0.31, "optB86b-vdW": -0.33}, "r²SCAN mean Bader charges, e": {"Ni": -0.97, "Si": 0.49}, "r²SCAN chemical potentials, in eV from the pure elements'": {"Ni-rich (where Si vacancies cost nothing)": {"Ni": -0.71, "Si": -0.17}, "Si-rich": {"Ni": -1.05, "Si": 0.0}}}, "values": {"migration barrier, eV": {"r²SCAN": 2.43, "PBEsol": 2.3, "RPBE": 2.15, "optB86b-vdW": 2.26}, "solution energy, eV": {"r²SCAN": 0.74, "PBEsol": 0.49, "RPBE": 0.47, "optB86b-vdW": 0.46}, "highest saddle over the guest's own element, eV": {"r²SCAN": 3.17, "PBEsol": 2.8, "RPBE": 2.63, "optB86b-vdW": 2.72}, "directions": "That barrier is for travel in all three dimensions.", "agreement": "r²SCAN, PBEsol, RPBE and optB86b-vdW put the migration barrier from 2.15 to 2.43 eV, a spread of 12% of r²SCAN's value."}, "rates": {"about": "Each is log₁₀ of a rate in s⁻¹, as ν exp(−E/kT) with that functional's energy. ν is 9.3 THz, the frequency in a sine-shaped well of the limiting hop's r²SCAN height, length and mass. That leaves out the entropy and the number of equivalent hops, which can add two or more decades, and an error of 0.1 eV is 0.75 decades at 400 °C.", "one interstitial's passages over the highest saddle": {"100 °C": {"r²SCAN": -19.8, "PBEsol": -18.2, "RPBE": -16.1, "optB86b-vdW": -17.6}, "400 °C": {"r²SCAN": -5.2, "PBEsol": -4.3, "RPBE": -3.1, "optB86b-vdW": -4.0}, "800 °C": {"r²SCAN": 1.6, "PBEsol": 2.1, "RPBE": 2.9, "optB86b-vdW": 2.4}}}, "the lowest form, in r²SCAN": {"form": "The guest lies off the sites, 2.33 Å from the nearest.", "guest's nearest atoms' distances, Å": {"Si": [2.42, 2.42, 2.42, 2.42, 2.42, 2.42, 2.42, 2.42], "Ni": [2.68, 2.68, 2.68, 2.68, 2.68, 2.68]}, "guest's Bader charge, e": 0.84, "guest's Bader volume, Å³": 2.5, "guest's moment, μB": 0.0, "relaxation volume, Å³": 8.3, "atoms around the guest (x y z from it, Å)": "Si 1.40 1.40 1.40; Si -1.40 -1.40 -1.40; Si 1.40 1.40 -1.40; Si -1.40 1.40 1.40; Si -1.40 1.40 -1.40; Si 1.40 -1.40 -1.40; Si 1.40 -1.40 1.40; Si -1.40 -1.40 1.40; Ni 0.00 0.00 2.68; Ni -2.68 0.00 0.00; Ni 0.00 2.68 0.00; Ni 2.68 0.00 0.00; Ni 0.00 -2.68 0.00; Ni 0.00 0.00 -2.68"}, "the highest saddle, in r²SCAN": {"on a hop in which": "the guest moves 2.25 Å and an atom of Si moves 1.88 Å", "guest's nearest atoms' distances, Å": {"Ni": [2.26, 2.35, 2.35], "Si": [2.29, 2.29, 2.33, 2.47]}, "guest's Bader charge, e": 0.82, "guest's Bader volume, Å³": 2.7, "guest's moment, μB": 0.0, "relaxation volume, Å³": 12.2, "atoms around the guest (x y z from it, Å)": "Ni -1.97 -0.78 0.78; Si -0.61 -2.09 -0.71; Si -0.61 0.71 2.09; Si 0.38 1.63 -1.63; Ni 0.84 -0.71 -2.07; Ni 0.84 2.07 0.72; Si 2.30 0.63 -0.63; Si -0.56 -2.05 2.05; Si 2.15 -2.05 -0.67; Si 2.15 0.67 2.05; Si -3.13 0.65 -0.65; Ni -1.89 2.05 -2.05"}, "path": {"about": "Energies here are r²SCAN's with the quicker settings, over form A, which is the lowest with the final ones. These hops can be repeated without end, and each round advances the guest by 1.9 Å along [1 -1 0] on average.", "forms": {"A": {"energy, eV": 0.0, "form": "The guest lies off the sites, 2.33 Å from the nearest."}, "B": {"energy, eV": 2.0, "form": "The guest is on a site of Si, 0.3 Å from its centre. An atom of Si lies off the sites, 2.21 Å from the guest."}}, "hops": [{"from": "A", "to": "B", "in which": "the guest moves 2.25 Å and an atom of Si moves 1.88 Å", "top, eV": 2.42}, {"from": "B", "to": "A", "in which": "the guest moves 2.25 Å and an atom of Si moves 1.88 Å", "top, eV": 2.42}]}, "run_times": ["r²SCAN relaxation of the perfect supercell, in our DFT code (192 atoms): 103 s on 16 vCPUs (AMD EPYC).", "r²SCAN single points at the full cutoff, on the fine mesh with a search for lower electronic states, and on the coarse mesh, in our DFT code, 3 runs (192 to 193 atoms): 64 to 85 s each on one H100.", "single points in PBEsol, RPBE, optB86b-vdW, in our DFT code, 2 runs (192 to 193 atoms): 13 to 20 s each on one H100.", "relaxations of a reference crystal or molecule in each functional, in our DFT code, 8 runs (1 to 8 atoms): 4 to 19 s each on 8 vCPUs (AMD EPYC).", "a search for forms and paths with the learned potential PET-MAD-S 1.6, which only proposes structures (193 atoms): 1,735 s on 16 vCPUs (AMD EPYC).", "a stretch of the search for the lowest path, which is many r²SCAN relaxations and elastic bands, in our DFT code (193 atoms): 75 s on one H100."]}